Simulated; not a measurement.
{"formula": "Sr3YIrO6", "space_group": "R-3c", "property": "Bader charges", "method": {"name": "r²SCAN, with Bader's analysis of the density", "program": "our DFT code", "known_error": "In our tests on over 100 crystals, our DFT code's and VASP's mean charges of an element differed by 0.01 e in the median, and by about 0.3 e at most, in perchlorates, where our DFT code's match a calculation with all the electrons."}, "notes": ["A Bader charge is not an oxidation state: in a salt it's usually smaller, and in an alloy it also counts how the atoms share the space.", "Our own script averages the atoms' charges, and gives any maximum of the density on a bond between two like atoms of a non-metal or metalloid to those atoms.", "The values leave out spin–orbit coupling.", "The remaining notes are on the crystal's structure and ground state.", "In our tests on compounds of Rh, Ir, Pd, Pt or Au with oxygen or a halogen, the gap in r²SCAN was typically 30 to 50% narrower than HSE06's, which may itself be too wide.", "With spin–orbit coupling a gap in r²SCAN is usually too narrow, so it needn't be nearer the real one than the gap without."], "structure": {"cell": {"a": 9.774, "c": 11.408}, "sites": [["Sr", "18e", 0.369, 0, 0.25], ["Y", "6a", 0, 0, 0.25], ["Ir", "6b", 0, 0, 0], ["O", "36f", 0.0224, 0.1793, 0.3869]], "relaxed_in": "r²SCAN", "starting_structure": "a guess, made by putting other elements into another crystal's structure, and relaxing or resizing it with learned potentials"}, "values": {"mean_charges_e": {"Sr": 1.58, "Y": 2.08, "Ir": 1.22, "O": -1.34}, "mean_basin_volumes_Å3": {"Sr": 16.2, "Y": 13.0, "Ir": 12.9, "O": 13.8}}, "ground_state": {"method": "r²SCAN", "program": "our DFT code", "energy_above_hull_meV_per_atom": 0, "magnetic_order": "none"}, "run_times": {"this_property": ["Our DFT code, r²SCAN single point with Bader charges (22 atoms, 128 k-points): 28 s on 4 vCPUs (AMD EPYC)."]}}